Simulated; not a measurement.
{"formula": "La5PdBi2", "space_group": "Pnma", "property": "magnetic ground state among collinear orders", "method": {"name": "r²SCAN+rVV10", "program": "dft", "known_error": "On metals with no moment on V to Ni or in an f shell in our tests, it told rightly whether a magnet has a net moment or is an antiferromagnet in 4 of 7, gave moments to 7 of 18 that have no magnetic order, and made weak magnets' moments several times too large. Its competing phases and elements may have used any of our builds. Put on one zero, their energies agreed within 0.13 meV per atom in nine of ten, but about one magnetic run in fifty ended in another state."}, "notes": ["The moments are spins alone, and a site's is that within a sphere whose radius is about 0.4 of its atom's shortest bond.", "A label such as La1 counts that element's sites, in the structure's order.", "The values with spin–orbit coupling rest on a further run, with no atom moved and the spins started along c. All the others leave it out.", "The polarisation is averaged over about 0.1 eV."], "caution": "Some of these results are doubtful; see the notes after them.", "values": {"magnetic_order": "ferromagnetic", "kind_of_order_is_decided_in_this_method": false, "net_moment_μB_per_formula_unit": 1.2, "magnetisation_T": 0.054, "site_moments_μB": {"La1": 0.05, "La2": 0.07, "La3": 0.05, "La4": 0.1, "Pd": 0.05}, "spin_polarisation_at_fermi_level_percent": 9, "with_spin_orbit": {"net_spin_moment_μB_per_formula_unit": 1.28}, "without_it_on_the_same_k_points": {"net_spin_moment_μB_per_formula_unit": 1.29}, "list_of_orders": [{"order": "parallel spins", "energy_meV_per_magnetic_atom": 0}, {"order": "no moments", "energy_meV_per_magnetic_atom": 5.7}]}, "structure": {"cell": {"a": 12.984, "b": 9.421, "c": 8.443}, "sites": [["La", "4c", 0.0007, 0.25, 0.0336], ["La", "4c", 0.2013, 0.25, 0.6315], ["La", "4c", 0.2926, 0.25, 0.1526], ["La", "8d", 0.0629, 0.5428, 0.3123], ["Pd", "4c", 0.0217, 0.25, 0.4064], ["Bi", "8d", 0.1749, 0.0059, 0.9248]], "relaxed_in": "r²SCAN+rVV10", "starting_structure": "a guess, made by putting other elements into another crystal's structure, and relaxing or resizing it with learned potentials"}, "ground_state": {"method": "r²SCAN+rVV10", "program": "dft", "energy_above_hull_meV_per_atom": 18}, "notes_on_the_results": {"notes": ["By their coarse meshes of k-points, the list's energies can be several meV off.", "The magnetic order is undecided, since a rougher run with opposed spins, which are slight within the atomic spheres, ended near or below parallel spins and wasn't followed up. The values are for the lowest of the other states. DFT often gives a metal weak moments that the real one lacks, so this one's may not be real.", "No state is clearly lower than this one, of those found from 12 collinear starts. The list's distances and energies, per La, are from rougher runs with fewer k-points, on the structure relaxed from parallel spins. With the two compared states relaxed and with the full k-points, the best other state lies 4.5 meV per La higher. One rougher run, whose opposed spins are slight within the atomic spheres, ended 1.7 meV per La below parallel spins, and isn't counted among the other states. So parallel spins may lead by less or not at all."]}}